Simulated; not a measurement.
{"subject": "Diffusion of O in place of N, with one N vacancy, along the Σ17 (410)[001] symmetric tilt boundary of TiN (rock salt)", "series": ["Vacancies, alone or with a guest, diffusing along the Σ17 (410)[001] symmetric tilt boundary of TiN (rock salt), in which the moving element changes", "Diffusion of O in place of N, with one N vacancy, along grain boundaries of TiN (rock salt), in which the boundary changes"], "method": "Plane-wave PAW r²SCAN, at a cutoff of 540 eV, with no spin–orbit coupling, zero-point energy, tunnelling or entropy. The periodic cell has 184 sites and one defect, 8.5 Å from its images. Its size is fixed, as are the atoms at its second boundary, 13.1 Å away. The perfect crystal's cell has 128 sites, and meshes that are about as dense. A learned potential proposed the defect's forms and the hops between them, some of several atoms at once, within about 4.5 Å of the boundary. An optimiser of ours then relaxed on r²SCAN's forces the forms that might be lowest, and the forms and saddles of the lowest routes, aiming at 0.03 eV/Å, on 5 k-points and with a Gaussian smearing of 0.25 eV. Those runs had no spin. For some lesser hop it found only a path that stays under the route's top, and no saddle. Hops in which atoms pass from site to site in a ring round the cell were left out. Each relaxed hop was traced from end to end, in steps that move no atom by more than about 1 Å, so a short one may have no points but its ends and its top. No frequencies were calculated. Each energy is a single point on 29 k-points, with a search for lower electronic states, extrapolated from a smearing of 0.15 eV. There the program solves a few k-points and interpolates to the rest, and the search's trials take a coarser mesh. The other methods are such single points on r²SCAN's deciding structures, on 29 k-points, scaled to their own volume of TiN: PBEsol (510 eV, lengths × 0.9931) and RPBE (510 eV, lengths × 1.01). Lengths, charges and moments are r²SCAN's. A route is a chain of hops that carries O on without end, at least partly along the named direction, and its migration barrier is its highest point over that defect's lowest form. A guest and its vacancy or extra atom travel together, within about half the cell's width, so routes on which they part are left out. Of the host's atoms only N was sent from site to site, so forms and routes with antisites weren't sought, though any that turned up count. They could raise or lower the barrier. Each migration barrier counts from the lowest state in its own cell, so where the boundary binds the mover it can have a higher one than the crystal and still carry more.", "known_errors": "In random cases without a gap, a second search, twice as hard and on another potential, changed the easiest direction's value by 0.03 eV on average (2% of the mean value), and by over 0.1 eV in 4 of 32, and the other direction's by 0.02 eV on average (1% of the mean value), and by over 0.1 eV in 3 of 32. In tests, mostly of metals' grain boundaries, a new search in a cell of about twice the area changed the easiest direction's value by 0.15 eV on average (8% of the mean value), and by over 0.1 eV in 7 of 12, and the other direction's by 0.13 eV on average (6% of the mean value), and by over 0.1 eV in 3 of 11. One ordered boundary or interface at 0 K isn't a real one, which is more disordered and has many routes.", "lab_check": "Too few measurements could be compared to pass or fail our migration barriers in conducting compounds. The mean error of r²SCAN was 1.56 eV for 3 loosely measured activation energies of guests in films of TiN (205% of their size, with all of ours too high). Such measurements disagree widely, and a film may have open gaps between its grains.", "clean_boundary": {"method": "r²SCAN", "crystal": "rock salt", "sigma": 17, "disorientation_deg": 28.07, "energy_J_m2": 2.145, "excess_volume_A": 1.28, "work_of_separation_J_m2": 1.64, "roomiest_hole_radius_A": 2.78, "roomiest_hole_radius_in_the_bulk_A": 1.83, "repeat_in_coincidence_cells": 1, "found_by": "A search of 663 trials on interatomic potentials, ranked by the learned PET-MAD, varied the grains' slide, the boundary's number of atoms and its repeat, at the crystal's composition. r²SCAN relaxed the lowest candidates, and this is the lowest of those that ended soundly, or the simplest that ties with it."}, "in_the_perfect_crystal": [{"defect": "O in place of N, with one N vacancy", "searched": {"PET-MAD": {"starts": 20, "forms": 9, "paths": 31}, "r²SCAN": {"forms": 6, "paths": 2}}, "forms": [{"form": "A", "O": {"neighbours_A": {"Ti": [2.2, 2.21, 2.21, 2.21, 2.21, 2.21]}, "next_atom_beyond_those_A": 2.98, "Voronoi_volume_A3": 10.6, "from_the_nearest_N_site_A": 0.0}, "emptiest_N_site_before_it_was_emptied": {"neighbours_A": {"Ti": [2.12, 2.12, 2.12, 2.12, 2.12, 2.12]}, "next_atom_beyond_those_A": 2.99, "Voronoi_volume_A3": 9.5}, "nearest_atom_to_that_site_now_A": 2.19, "O_to_that_A": 5.18, "over_the_lowest_form_eV": {"r²SCAN": 0.0}}, {"form": "B", "O": {"neighbours_A": {"Ti": [2.2, 2.2, 2.2, 2.2, 2.21, 2.21]}, "next_atom_beyond_those_A": 2.97, "Voronoi_volume_A3": 10.6, "from_the_nearest_N_site_A": 0.0}, "emptiest_N_site_before_it_was_emptied": {"neighbours_A": {"Ti": [2.12, 2.12, 2.12, 2.12, 2.12, 2.12]}, "next_atom_beyond_those_A": 2.99, "Voronoi_volume_A3": 9.5}, "nearest_atom_to_that_site_now_A": 2.18, "O_to_that_A": 5.99, "over_the_lowest_form_eV": {"r²SCAN": 0.02}}, {"form": "C", "O": {"neighbours_A": {"Ti": [2.18, 2.18, 2.2, 2.2, 2.21, 2.21]}, "next_atom_beyond_those_A": 2.97, "Voronoi_volume_A3": 10.5, "from_the_nearest_N_site_A": 0.0}, "emptiest_N_site_before_it_was_emptied": {"neighbours_A": {"Ti": [2.12, 2.12, 2.12, 2.12, 2.12, 2.12]}, "next_atom_beyond_those_A": 2.99, "Voronoi_volume_A3": 9.5}, "nearest_atom_to_that_site_now_A": 2.18, "O_to_that_A": 2.99, "over_the_lowest_form_eV": {"r²SCAN": 0.1}}, {"form": "D", "O": {"neighbours_A": {"Ti": [1.84, 1.84, 2.06, 2.06], "N": [2.32, 2.32]}, "next_atom_beyond_those_A": 3.03, "Voronoi_volume_A3": 10.5, "from_the_nearest_N_site_A": 1.59, "Bader_charge_e": -1.33}, "emptiest_N_site_before_it_was_emptied": {"neighbours_A": {"Ti": [2.12, 2.12, 2.12, 2.12, 2.12, 2.12]}, "next_atom_beyond_those_A": 2.99, "Voronoi_volume_A3": 9.5}, "nearest_atom_to_that_site_now_A": 1.6, "O_to_that_A": 1.6, "over_the_lowest_form_eV": {"r²SCAN": 2.69}}], "main_hops": [{"hop": 1, "between_forms": ["D", "C"], "atoms_that_move_A": [["O", 1.59]], "O_at_the_top": {"neighbours_A": {"Ti": [1.84, 1.84, 2.05, 2.29], "N": [2.39, 2.39]}, "next_atom_beyond_those_A": 2.9, "Voronoi_volume_A3": 10.8, "Bader_charge_e": -1.34}, "top_over_its_two_ends_eV": {"r²SCAN": [0.06, 2.65]}, "top_over_the_lowest_form_eV": {"r²SCAN": 2.75}}, {"hop": 2, "between_forms": ["C", "C"], "atoms_that_move_A": [["N", 2.95]], "N_at_the_top": {"neighbours_A": {"Ti": [1.82, 1.85, 1.99, 2.17]}, "next_atom_beyond_those_A": 2.38, "Voronoi_volume_A3": 10.5, "Bader_charge_e": -1.62}, "top_over_its_two_ends_eV": {"r²SCAN": [3.31, 3.31]}, "top_over_the_lowest_form_eV": {"r²SCAN": 3.41}}], "lowest_route_in_any_direction": {"hops_in_a_repeat": 5, "repeat_A": 3.0, "highest_hop": 2, "migration_barrier_eV": {"r²SCAN": 3.41, "PBEsol": 3.36, "RPBE": 3.01}}}], "at_the_boundary": [{"defect": "O in place of N, with one N vacancy", "searched": {"PET-MAD": {"starts": 204, "forms": 250, "paths": 1613}, "r²SCAN": {"forms": 65, "paths": 34, "further_tops_looked_at": 38}}, "forms": [{"form": "A", "O": {"height_A": 2.45, "neighbours_A": {"Ti": [2.13, 2.14, 2.17, 2.21, 2.22]}, "next_atom_beyond_those_A": 2.92, "Voronoi_volume_A3": 14.6, "from_the_nearest_N_site_A": 0.03, "Bader_charge_e": -1.43}, "emptiest_N_site_before_it_was_emptied": {"height_A": 0.97, "neighbours_A": {"Ti": [1.95, 2.02, 2.12, 2.12, 2.15]}, "next_atom_beyond_those_A": 2.87, "Voronoi_volume_A3": 12.2}, "nearest_atom_to_that_site_now_A": 1.92, "O_to_that_A": 4.84, "over_the_lowest_form_eV": {"r²SCAN": 0.0}}, {"form": "B", "O": {"height_A": 0.99, "neighbours_A": {"Ti": [1.98, 2.08, 2.16, 2.23, 2.23]}, "next_atom_beyond_those_A": 2.79, "Voronoi_volume_A3": 12.6, "from_the_nearest_N_site_A": 0.04, "Bader_charge_e": -1.41}, "emptiest_N_site_before_it_was_emptied": {"height_A": 3.43, "neighbours_A": {"Ti": [2.02, 2.1, 2.12, 2.12, 2.12, 2.2]}, "next_atom_beyond_those_A": 2.87, "Voronoi_volume_A3": 9.4}, "nearest_atom_to_that_site_now_A": 2.14, "O_to_that_A": 5.09, "over_the_lowest_form_eV": {"r²SCAN": 0.01}}, {"form": "C", "O": {"height_A": 2.45, "neighbours_A": {"Ti": [2.14, 2.14, 2.17, 2.2, 2.2]}, "next_atom_beyond_those_A": 2.93, "Voronoi_volume_A3": 14.7, "from_the_nearest_N_site_A": 0.02, "Bader_charge_e": -1.43}, "emptiest_N_site_before_it_was_emptied": {"height_A": 3.43, "neighbours_A": {"Ti": [2.02, 2.1, 2.12, 2.12, 2.12, 2.2]}, "next_atom_beyond_those_A": 2.87, "Voronoi_volume_A3": 9.4}, "nearest_atom_to_that_site_now_A": 2.14, "O_to_that_A": 5.16, "over_the_lowest_form_eV": {"r²SCAN": 0.07}}, {"form": "D", "O": {"height_A": 1.9, "neighbours_A": {"Ti": [2.09, 2.1, 2.2, 2.21, 2.23]}, "next_atom_beyond_those_A": 2.92, "Voronoi_volume_A3": 15.1, "from_the_nearest_N_site_A": 0.04, "Bader_charge_e": -1.45}, "emptiest_N_site_before_it_was_emptied": {"height_A": 1.86, "neighbours_A": {"Ti": [2.02, 2.03, 2.12, 2.12, 2.21]}, "next_atom_beyond_those_A": 2.95, "Voronoi_volume_A3": 14.4}, "nearest_atom_to_that_site_now_A": 2.1, "O_to_that_A": 4.32, "over_the_lowest_form_eV": {"r²SCAN": 0.3}}, {"form": "E", "O": {"height_A": 1.9, "neighbours_A": {"Ti": [2.08, 2.1, 2.2, 2.21, 2.23]}, "next_atom_beyond_those_A": 2.92, "Voronoi_volume_A3": 15.1, "from_the_nearest_N_site_A": 0.04, "Bader_charge_e": -1.45}, "emptiest_N_site_before_it_was_emptied": {"height_A": 1.86, "neighbours_A": {"Ti": [2.02, 2.03, 2.12, 2.12, 2.21]}, "next_atom_beyond_those_A": 2.95, "Voronoi_volume_A3": 14.4}, "nearest_atom_to_that_site_now_A": 2.1, "O_to_that_A": 4.32, "over_the_lowest_form_eV": {"r²SCAN": 0.3}}, {"form": "F", "O": {"height_A": 1.88, "neighbours_A": {"Ti": [2.09, 2.1, 2.19, 2.21, 2.21]}, "next_atom_beyond_those_A": 2.93, "Voronoi_volume_A3": 14.5, "from_the_nearest_N_site_A": 0.02, "Bader_charge_e": -1.46}, "emptiest_N_site_before_it_was_emptied": {"height_A": 3.43, "neighbours_A": {"Ti": [2.02, 2.1, 2.12, 2.12, 2.12, 2.2]}, "next_atom_beyond_those_A": 2.87, "Voronoi_volume_A3": 9.4}, "nearest_atom_to_that_site_now_A": 2.13, "O_to_that_A": 3.05, "over_the_lowest_form_eV": {"r²SCAN": 0.33}}, {"form": "G", "O": {"height_A": 0.99, "neighbours_A": {"Ti": [1.99, 2.09, 2.12, 2.19, 2.21]}, "next_atom_beyond_those_A": 2.8, "Voronoi_volume_A3": 12.5, "from_the_nearest_N_site_A": 0.04, "Bader_charge_e": -1.42}, "emptiest_N_site_before_it_was_emptied": {"height_A": 1.31, "neighbours_A": {"Ti": [1.96, 2.1, 2.13, 2.13, 2.26]}, "next_atom_beyond_those_A": 2.82, "Voronoi_volume_A3": 11.5}, "nearest_atom_to_that_site_now_A": 1.92, "O_to_that_A": 2.94, "over_the_lowest_form_eV": {"r²SCAN": 0.43}}, {"form": "H", "O": {"height_A": 1.29, "neighbours_A": {"Ti": [1.98, 2.15, 2.19, 2.2, 2.3]}, "next_atom_beyond_those_A": 2.81, "Voronoi_volume_A3": 12.0, "from_the_nearest_N_site_A": 0.04, "Bader_charge_e": -1.45}, "emptiest_N_site_before_it_was_emptied": {"height_A": 0.97, "neighbours_A": {"Ti": [1.95, 2.02, 2.12, 2.12, 2.15]}, "next_atom_beyond_those_A": 2.87, "Voronoi_volume_A3": 12.2}, "nearest_atom_to_that_site_now_A": 1.92, "O_to_that_A": 3.0, "over_the_lowest_form_eV": {"r²SCAN": 0.52}}, {"form": "I", "O": {"height_A": 1.89, "neighbours_A": {"Ti": [2.09, 2.09, 2.22, 2.22, 2.22]}, "next_atom_beyond_those_A": 2.93, "Voronoi_volume_A3": 15.1, "from_the_nearest_N_site_A": 0.03, "Bader_charge_e": -1.45}, "emptiest_N_site_before_it_was_emptied": {"height_A": 1.31, "neighbours_A": {"Ti": [1.96, 2.1, 2.13, 2.13, 2.26]}, "next_atom_beyond_those_A": 2.82, "Voronoi_volume_A3": 11.5}, "nearest_atom_to_that_site_now_A": 2.02, "O_to_that_A": 3.78, "over_the_lowest_form_eV": {"r²SCAN": 0.61}}, {"form": "J", "O": {"height_A": 1.84, "neighbours_A": {"Ti": [2.06, 2.1, 2.16, 2.23, 2.24]}, "next_atom_beyond_those_A": 2.94, "Voronoi_volume_A3": 15.1, "from_the_nearest_N_site_A": 0.04, "Bader_charge_e": -1.46}, "emptiest_N_site_before_it_was_emptied": {"height_A": 1.31, "neighbours_A": {"Ti": [1.96, 2.1, 2.13, 2.13, 2.26]}, "next_atom_beyond_those_A": 2.82, "Voronoi_volume_A3": 11.5}, "nearest_atom_to_that_site_now_A": 1.96, "O_to_that_A": 2.95, "over_the_lowest_form_eV": {"r²SCAN": 0.71}}], "main_hops": [{"hop": 1, "between_forms": ["D", "E"], "atoms_that_move_A": [["O", 4.35]], "O_at_the_top": {"height_A": 0.0, "neighbours_A": {"Ti": [1.98, 1.99]}, "next_atom_beyond_those_A": 2.75, "Voronoi_volume_A3": 19.6, "Bader_charge_e": -1.32}, "top_over_its_two_ends_eV": {"r²SCAN": [1.34, 1.34]}, "top_over_the_lowest_form_eV": {"r²SCAN": 1.64}}, {"hop": 2, "between_forms": ["D", "I"], "atoms_that_move_A": [["N", 2.91]], "N_at_the_top": {"height_A": 0.32, "neighbours_A": {"Ti": [1.99, 2.02, 2.05]}, "next_atom_beyond_those_A": 2.5, "Voronoi_volume_A3": 15.6, "Bader_charge_e": -1.65}, "top_over_its_two_ends_eV": {"r²SCAN": [2.15, 1.84]}, "top_over_the_lowest_form_eV": {"r²SCAN": 2.45}}, {"hop": 3, "between_forms": ["E", "I"], "atoms_that_move_A": [["N", 2.91]], "N_at_the_top": {"height_A": 0.31, "neighbours_A": {"Ti": [1.98, 2.04, 2.04]}, "next_atom_beyond_those_A": 2.48, "Voronoi_volume_A3": 15.7, "Bader_charge_e": -1.65}, "top_over_its_two_ends_eV": {"r²SCAN": [2.16, 1.85]}, "top_over_the_lowest_form_eV": {"r²SCAN": 2.46}}, {"hop": 4, "between_forms": ["H", "G"], "atoms_that_move_A": [["O", 2.97]], "O_at_the_top": {"height_A": 0.55, "neighbours_A": {"Ti": [1.83, 1.87, 2.02]}, "next_atom_beyond_those_A": 2.42, "Voronoi_volume_A3": 12.4, "Bader_charge_e": -1.36, "moment_muB": -0.0}, "top_over_its_two_ends_eV": {"r²SCAN": [2.39, 2.48]}, "top_over_the_lowest_form_eV": {"r²SCAN": 2.91}}, {"hop": 5, "between_forms": ["F", "J"], "atoms_that_move_A": [["N", 3.14]], "N_at_the_top": {"height_A": 2.5, "neighbours_A": {"Ti": [1.88, 1.91]}, "next_atom_beyond_those_A": 2.2, "Voronoi_volume_A3": 10.9, "Bader_charge_e": -1.67}, "top_over_its_two_ends_eV": {"r²SCAN": [2.59, 2.21]}, "top_over_the_lowest_form_eV": {"r²SCAN": 2.92}}, {"hop": 6, "between_forms": ["one that isn't listed", "one that isn't listed"], "atoms_that_move_A": [["N", 2.91]], "N_at_the_top": {"height_A": 0.33, "neighbours_A": {"Ti": [1.93, 2.01, 2.16, 2.37]}, "next_atom_beyond_those_A": 2.6, "Voronoi_volume_A3": 15.5, "Bader_charge_e": -1.64, "moment_muB": -0.0}, "top_over_the_lowest_form_eV": {"r²SCAN": 2.94}}], "lowest_route_along_[001]": {"hops_in_a_repeat": 6, "repeat_A": {"[001]": 4.23, "[1-40]": 0.0}, "highest_hop": 3, "migration_barrier_eV": {"r²SCAN": 2.46, "PBEsol": 2.66, "RPBE": 2.44}}, "lowest_route_along_[1-40]": {"hops_in_a_repeat": 27, "repeat_A": {"[001]": 2.12, "[1-40]": 8.73}, "highest_hop": 6, "migration_barrier_eV": {"r²SCAN": 2.94, "PBEsol": 3.12, "RPBE": 2.88}}}], "result": {"in the perfect crystal": {"migration_barrier_eV": {"r²SCAN": 3.41, "PBEsol": 3.36, "RPBE": 3.01}}, "along [001]": {"migration_barrier_eV": {"r²SCAN": 2.46, "PBEsol": 2.66, "RPBE": 2.44}}, "along [1-40]": {"migration_barrier_eV": {"r²SCAN": 2.94, "PBEsol": 3.12, "RPBE": 2.88}}, "segregation_energy_eV_negative_if_bound": {"r²SCAN": -0.28, "PBEsol": -0.33, "RPBE": -0.08}, "easiest_top_over_the_lowest_state_in_the_perfect_crystal_eV": {"r²SCAN": 2.18, "PBEsol": 2.33, "RPBE": 2.36}, "easiest_direction_less_the_perfect_crystal_eV": {"r²SCAN": -0.95, "PBEsol": -0.7, "RPBE": -0.57}, "agreement": "The methods agree on the sign. In r²SCAN, PBEsol and RPBE the migration barrier is lower along the boundary. They span 0.38 eV, or 40% of the largest.", "with_the_segregation_energy_counted": {"about": "That difference plus the segregation energy is the change in the activation energy of the flux that this defect carries, while it's dilute and in equilibrium with the perfect crystal. A strongly bound one soon fills its sites, and then gains less. Another defect may carry more.", "easiest_direction_less_the_perfect_crystal_eV": {"r²SCAN": -1.23, "PBEsol": -1.03, "RPBE": -0.65}, "agreement": "The methods agree on the sign. In r²SCAN, PBEsol and RPBE that flux has a lower activation energy along the boundary. They span 0.58 eV, or 47% of the largest."}, "log10_rates": {"about": "The common logarithm of (kT/h) exp(−E/kT), per second, with that migration barrier as E. The prefactor is assumed, and entropies and correlation are left out, so it may be off by a few powers of ten. It's for a defect that is already there.", "at_100_C": {"easiest direction": {"r²SCAN": -20.3, "PBEsol": -23.0, "RPBE": -20.1, "spread": 2.9}, "perfect crystal": {"r²SCAN": -33.2, "PBEsol": -32.5, "RPBE": -27.8, "spread": 5.4}}, "at_400_C": {"easiest direction": {"r²SCAN": -5.3, "PBEsol": -6.8, "RPBE": -5.1, "spread": 1.7}, "perfect crystal": {"r²SCAN": -12.4, "PBEsol": -12.0, "RPBE": -9.4, "spread": 3.0}}}}, "structures": {"of": "O in place of N, with one N vacancy, at the boundary, relaxed in r²SCAN", "cell_A": [[8.4644, 0.0, 0.0], [2.1161, 8.7249, 0.0], [0.0, 0.0, 26.163]], "boundary_at_z_A": 13.08, "symbols": "Ti Ti Ti Ti Ti Ti Ti Ti N N N N N N N N N N N N Ti Ti Ti Ti Ti Ti Ti Ti Ti Ti Ti Ti Ti Ti Ti Ti Ti Ti Ti Ti Ti Ti Ti Ti Ti Ti Ti Ti Ti Ti Ti Ti Ti Ti Ti Ti Ti Ti Ti Ti Ti Ti Ti Ti Ti Ti Ti Ti Ti Ti Ti Ti Ti Ti Ti Ti Ti Ti Ti Ti Ti Ti Ti Ti Ti Ti Ti Ti Ti Ti Ti Ti Ti Ti Ti Ti Ti Ti Ti Ti Ti Ti Ti Ti N N N N N N N N N N N N N N N N N N N N N N N N N N N N N N N N N N N N N N N N N N N N N N N N N N N N N N N N N N N N N N N N N N N N N N N N N N N N N N O", "lowest_form_A": [[-1.06, 4.93, 0.98], [1.06, 2.97, 1.51], [3.17, 2.97, 24.66], [1.06, 4.93, 25.18], [3.17, 4.93, 0.98], [5.29, 2.97, 1.51], [7.41, 2.97, 24.66], [5.29, 4.93, 25.18], [1.06, 5.06, 0.97], [3.17, 2.99, 1.31], [1.06, 0.97, 1.86], [3.17, 0.97, 24.3], [1.06, 2.99, 24.85], [-1.06, 5.06, 25.19], [5.29, 5.06, 0.97], [7.41, 2.99, 1.31], [5.29, 0.97, 1.86], [7.41, 0.97, 24.3], [5.29, 2.99, 24.85], [3.17, 5.06, 25.19], [3.17, 1.02, 2.05], [-1.06, 7.79, 2.56], [1.06, 5.71, 2.89], [3.18, 3.61, 3.5], [1.06, 1.54, 4.0], [1.06, 8.18, 4.55], [-1.06, 6.14, 4.99], [1.06, 4.1, 5.49], [3.17, 2.04, 6.01], [1.05, -0.01, 6.57], [1.06, 6.66, 7.11], [-1.06, 4.61, 7.62], [1.06, 2.57, 8.14], [3.17, 0.51, 8.55], [-1.07, 7.16, 9.13], [1.05, 5.09, 9.64], [3.16, 3.11, 10.22], [0.96, 0.91, 10.57], [1.06, 7.66, 11.09], [-1.04, 5.73, 11.66], [1.05, 3.74, 12.13], [3.31, 3.8, 14.07], [1.06, 5.8, 14.51], [-1.07, 7.72, 15.09], [3.16, 0.95, 15.59], [1.05, 3.0, 15.98], [-1.03, 5.13, 16.53], [1.06, 7.18, 17.04], [1.05, 0.54, 17.59], [3.17, 2.6, 18.01], [1.06, 4.64, 18.51], [-1.06, 6.68, 19.05], [3.17, 0.01, 19.61], [1.06, 2.06, 20.15], [3.17, 4.11, 20.68], [1.06, 6.15, 21.17], [-1.06, 8.2, 21.61], [3.17, 1.55, 22.16], [1.06, 3.62, 22.67], [-1.06, 5.72, 23.28], [1.06, 7.8, 23.6], [1.06, 1.03, 24.11], [7.41, 1.02, 2.05], [3.17, 7.79, 2.56], [5.29, 5.71, 2.88], [7.4, 3.61, 3.5], [5.29, 1.54, 4.0], [5.29, 8.19, 4.56], [3.17, 6.14, 4.99], [5.29, 4.1, 5.49], [7.41, 2.04, 6.01], [5.3, -0.01, 6.57], [5.29, 6.66, 7.11], [3.17, 4.6, 7.62], [5.28, 2.56, 8.13], [7.4, 0.52, 8.57], [3.18, 7.14, 9.14], [5.3, 5.1, 9.62], [7.41, 3.03, 10.22], [5.39, 0.91, 10.56], [5.29, 7.62, 11.09], [3.15, 5.73, 11.68], [5.29, 3.76, 12.08], [7.27, 3.8, 14.07], [5.29, 5.79, 14.56], [3.18, 7.72, 15.09], [7.42, 0.94, 15.59], [5.29, 3.01, 15.99], [3.15, 5.13, 16.53], [5.29, 7.19, 17.05], [5.29, 0.54, 17.59], [7.41, 2.6, 18.01], [5.29, 4.64, 18.54], [3.18, 6.68, 19.05], [7.41, 0.01, 19.61], [5.29, 2.06, 20.15], [7.41, 4.11, 20.68], [5.29, 6.15, 21.17], [3.17, 8.2, 21.61], [7.41, 1.55, 22.16], [5.29, 3.62, 22.66], [3.17, 5.72, 23.28], [5.29, 7.8, 23.6], [5.29, 1.03, 24.11], [1.06, 7.72, 2.45], [-1.06, 5.67, 2.93], [1.06, 3.59, 3.44], [3.17, 1.53, 3.97], [-1.06, 8.21, 4.51], [1.06, 6.15, 5.03], [3.17, 4.1, 5.55], [1.06, 2.05, 6.07], [3.17, -0.01, 6.57], [-1.06, 6.65, 7.07], [1.06, 4.61, 7.58], [3.17, 2.55, 8.1], [1.06, 0.49, 8.62], [1.06, 7.17, 9.15], [-1.06, 5.12, 9.68], [1.06, 3.02, 10.21], [-1.07, 7.75, 11.27], [1.06, 5.69, 11.84], [3.15, 3.58, 12.16], [-1.07, 5.75, 14.34], [1.06, 7.77, 14.9], [1.06, 1.01, 15.5], [3.16, 3.06, 15.97], [1.06, 5.14, 16.45], [-1.06, 7.2, 17.02], [3.17, 0.53, 17.55], [1.06, 2.58, 18.05], [-1.06, 4.63, 18.59], [1.06, 6.68, 19.1], [1.06, 0.01, 19.6], [3.17, 2.07, 20.1], [1.06, 4.12, 20.61], [-1.06, 6.17, 21.14], [1.06, 8.22, 21.65], [1.06, 1.54, 22.18], [3.17, 3.6, 22.72], [1.06, 5.68, 23.23], [-1.06, 7.73, 23.71], [5.29, 7.72, 2.46], [3.17, 5.67, 2.93], [5.29, 3.59, 3.44], [7.41, 1.53, 3.98], [3.17, 8.21, 4.51], [5.29, 6.15, 5.02], [7.4, 4.1, 5.55], [5.29, 2.05, 6.06], [7.41, -0.01, 6.56], [3.17, 6.65, 7.07], [5.29, 4.6, 7.57], [7.4, 2.55, 8.09], [5.29, 0.49, 8.61], [5.29, 7.18, 9.15], [3.17, 5.12, 9.68], [5.28, 3.02, 10.17], [7.4, 0.97, 10.68], [3.19, 7.75, 11.27], [5.29, 5.71, 11.78], [7.43, 3.61, 12.16], [5.29, 3.68, 14.06], [3.18, 5.75, 14.33], [5.29, 7.78, 14.91], [5.29, 1.01, 15.51], [7.41, 3.06, 15.97], [5.29, 5.16, 16.5], [3.17, 7.2, 17.02], [7.4, 0.52, 17.55], [5.29, 2.57, 18.08], [3.17, 4.63, 18.59], [5.29, 6.68, 19.1], [5.29, 0.01, 19.6], [7.4, 2.07, 20.1], [5.29, 4.12, 20.62], [3.17, 6.17, 21.14], [5.29, 8.22, 21.65], [5.29, 1.54, 22.18], [7.41, 3.6, 22.72], [5.29, 5.68, 23.23], [3.17, 7.73, 23.71], [3.18, 0.98, 10.63]], "top_of_the_easiest_route_A": [[-1.06, 4.93, 0.98], [1.06, 2.97, 1.51], [3.17, 2.97, 24.66], [1.06, 4.93, 25.18], [3.17, 4.93, 0.98], [5.29, 2.97, 1.51], [7.41, 2.97, 24.66], [5.29, 4.93, 25.18], [1.06, 5.06, 0.97], [3.17, 2.99, 1.31], [1.06, 0.97, 1.86], [3.17, 0.97, 24.3], [1.06, 2.99, 24.85], [-1.06, 5.06, 25.19], [5.29, 5.06, 0.97], [7.41, 2.99, 1.31], [5.29, 0.97, 1.86], [7.41, 0.97, 24.3], [5.29, 2.99, 24.85], [3.17, 5.06, 25.19], [3.18, 1.02, 2.05], [-1.05, 7.8, 2.56], [1.06, 5.71, 2.88], [3.18, 3.61, 3.49], [1.07, 1.54, 4.0], [1.07, 8.19, 4.55], [-1.04, 6.15, 5.01], [1.07, 4.1, 5.49], [3.18, 2.05, 6.02], [1.08, -0.0, 6.58], [1.09, 6.67, 7.12], [-1.04, 4.6, 7.58], [1.1, 2.58, 8.14], [3.21, 0.48, 8.62], [-1.07, 7.15, 9.06], [1.03, 5.13, 9.62], [3.18, 3.03, 10.22], [1.1, 0.94, 10.58], [1.18, 7.71, 11.07], [-1.11, 5.83, 11.9], [1.03, 3.82, 12.12], [3.18, 3.82, 14.05], [1.1, 5.73, 14.5], [-1.08, 7.8, 14.91], [3.14, 1.05, 15.63], [1.02, 3.02, 15.95], [-1.12, 5.16, 16.58], [0.98, 7.18, 17.04], [1.05, 0.53, 17.57], [3.16, 2.59, 18.05], [1.03, 4.64, 18.53], [-1.08, 6.68, 19.06], [3.15, 0.02, 19.59], [1.04, 2.06, 20.15], [3.16, 4.11, 20.68], [1.05, 6.15, 21.18], [-1.07, 8.2, 21.62], [3.17, 1.55, 22.16], [1.05, 3.61, 22.67], [-1.07, 5.72, 23.28], [1.05, 7.8, 23.6], [1.05, 1.03, 24.11], [7.41, 1.02, 2.05], [3.18, 7.8, 2.56], [5.3, 5.72, 2.89], [7.42, 3.6, 3.49], [5.3, 1.55, 4.0], [5.3, 8.19, 4.55], [3.19, 6.14, 4.99], [5.3, 4.1, 5.5], [7.43, 2.05, 6.03], [5.31, 0.0, 6.56], [5.3, 6.66, 7.07], [3.18, 4.63, 7.63], [5.29, 2.57, 8.13], [7.43, 0.52, 8.59], [3.25, 7.17, 9.14], [5.35, 5.13, 9.6], [7.43, 3.03, 10.2], [5.32, 1.0, 10.53], [5.32, 7.73, 11.56], [3.18, 5.73, 11.63], [5.31, 3.77, 12.11], [7.38, 3.75, 14.06], [5.29, 5.86, 14.36], [3.01, 7.73, 15.11], [7.38, 0.97, 15.6], [5.28, 3.06, 15.94], [3.19, 5.14, 16.53], [5.3, 7.17, 17.07], [5.24, 0.5, 17.56], [7.38, 2.59, 18.05], [5.27, 4.64, 18.55], [3.15, 6.69, 19.04], [7.39, 0.01, 19.59], [5.28, 2.07, 20.16], [7.39, 4.11, 20.67], [5.27, 6.15, 21.17], [3.16, 8.2, 21.62], [7.4, 1.55, 22.16], [5.28, 3.61, 22.67], [3.17, 5.72, 23.28], [5.28, 7.8, 23.6], [5.29, 1.03, 24.11], [1.06, 7.72, 2.46], [-1.05, 5.68, 2.94], [1.07, 3.59, 3.45], [3.18, 1.53, 3.98], [-1.05, 8.21, 4.51], [1.07, 6.16, 5.02], [3.19, 4.1, 5.55], [1.07, 2.06, 6.06], [3.19, -0.0, 6.57], [-1.04, 6.66, 7.06], [1.08, 4.61, 7.58], [3.19, 2.55, 8.1], [1.09, 0.5, 8.63], [1.09, 7.19, 9.16], [-1.04, 5.15, 9.69], [1.08, 3.05, 10.19], [3.23, 0.97, 10.71], [1.06, 5.77, 11.82], [3.17, 3.65, 12.12], [1.04, 3.67, 14.05], [-2.3, 7.42, 13.39], [0.99, 7.75, 14.9], [1.05, 1.0, 15.45], [3.15, 3.07, 16.0], [1.04, 5.15, 16.48], [-1.09, 7.2, 16.99], [3.14, 0.53, 17.55], [1.03, 2.57, 18.07], [-1.08, 4.62, 18.59], [1.03, 6.68, 19.09], [1.04, 0.01, 19.6], [3.16, 2.07, 20.11], [1.04, 4.12, 20.62], [-1.07, 6.17, 21.15], [1.05, 8.22, 21.64], [1.05, 1.54, 22.18], [3.17, 3.6, 22.72], [1.05, 5.68, 23.23], [-1.06, 7.73, 23.71], [5.3, 7.72, 2.45], [3.18, 5.67, 2.94], [5.3, 3.59, 3.45], [7.42, 1.53, 3.98], [3.19, 8.21, 4.52], [5.3, 6.15, 5.0], [7.42, 4.1, 5.53], [5.3, 2.06, 6.05], [7.43, -0.0, 6.57], [3.2, 6.66, 7.07], [5.31, 4.61, 7.57], [7.43, 2.56, 8.09], [5.32, 0.5, 8.61], [5.33, 7.18, 9.18], [3.19, 5.13, 9.67], [5.31, 3.06, 10.16], [7.43, 1.0, 10.69], [3.23, 7.76, 11.32], [5.26, 5.65, 11.69], [7.41, 3.69, 12.11], [5.29, 3.73, 14.06], [3.18, 5.79, 14.34], [5.24, 1.0, 15.47], [7.38, 3.08, 16.01], [5.27, 5.17, 16.48], [3.13, 7.2, 17.01], [7.38, 0.52, 17.55], [5.27, 2.57, 18.07], [3.16, 4.63, 18.59], [5.27, 6.68, 19.1], [5.27, 0.01, 19.6], [7.39, 2.07, 20.11], [5.27, 4.12, 20.62], [3.16, 6.17, 21.14], [5.28, 8.22, 21.65], [5.28, 1.54, 22.18], [7.4, 3.6, 22.72], [5.28, 5.68, 23.23], [3.17, 7.73, 23.71], [-0.98, 7.75, 11.07]]}, "run_times": ["search for forms and paths on the learned potential PET-MAD (183 atoms): 7,277 s on 16 vCPUs (AMD EPYC).", "r²SCAN relaxations of forms, paths and saddles in the DFT code, 27 runs (183 atoms): 28 to 285 s each on one H100.", "force constants on the learned potential PET-MAD, from which DFT's optimiser starts, 23 runs (183 atoms): 47 to 325 s each on 8 vCPUs (AMD EPYC, Intel Xeon).", "search for forms and paths on the learned potential PET-MAD, 14 runs (127 to 183 atoms): 2 to 2,559 s each on 8 vCPUs (AMD EPYC, Intel Xeon).", "r²SCAN single point, with a search for lower electronic states, in the DFT code, 17 runs (183 to 184 atoms): 54 to 111 s each on one H100.", "PBEsol stresses of the perfect crystal, for its lattice, in the DFT code (2 atoms): 5 s on 16 vCPUs (AMD EPYC).", "PBEsol single point, with a search for lower electronic states, in the DFT code, 7 runs (183 to 184 atoms): 30 to 40 s each on one H100.", "RPBE stresses of the perfect crystal, for its lattice, in the DFT code (2 atoms): 5 s on 16 vCPUs (AMD EPYC).", "RPBE single point, with a search for lower electronic states, in the DFT code, 7 runs (183 to 184 atoms): 29 to 45 s each on one H100.", "r²SCAN relaxations of forms, paths and saddles in the DFT code, 5 runs (127 atoms): 209 to 949 s each on 8 vCPUs (AMD EPYC).", "r²SCAN single point, with a search for lower electronic states, in the DFT code, 6 runs (127 atoms): 27 to 42 s each on one H200.", "PBEsol single point, with a search for lower electronic states, in the DFT code, 3 runs (127 atoms): 20 to 25 s each on one H200.", "RPBE single point, with a search for lower electronic states, in the DFT code, 3 runs (127 atoms): 20 to 25 s each on one H200.", "r²SCAN single point, with a search for lower electronic states, in the DFT code (128 atoms): 276 s on 16 vCPUs (AMD EPYC).", "PBEsol single point, with a search for lower electronic states, in the DFT code (128 atoms): 163 s on 16 vCPUs (AMD EPYC).", "RPBE single point, with a search for lower electronic states, in the DFT code (128 atoms): 169 s on 16 vCPUs (AMD EPYC)."]}